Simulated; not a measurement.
{"material": "P6₃/mmc MoTe₂(0001) on R-3 La₄Ti₃O₁₂(0001)", "family": "junctions of semiconductors and insulators", "design": {"substrate": "La4Ti3O12", "film": "MoTe2", "fit": 1}, "method": "One abrupt interface between two stoichiometric slabs in vacuum, at 0 K, with the film strained to the substrate. Indices are on the axes of each space group's standard setting. Each crystal was relaxed beforehand in r²SCAN+rVV10 in VASP. The learned potential PET-MAD ranked its faces and endings, and with D3 chose the arrangement, and but for magnetic metals and some other magnets set the film's thinning and inner displacements and each slab's far face, which DFT holds as they are. r²SCAN+rVV10 in our DFT code (PAW, 480 eV, dipole correction) relaxed up to 6 Å on each side of the interface, and the same atoms of each slab alone, for up to three pairs of endings. The values are those of the pair with the highest work of separation less the cost of its two cuts, which is the potential's less what the bare slabs gain in DFT. Band edges are those of the unstrained bulk crystals in HSE06, plus any spin–orbit shift from r²SCAN in VASP, lined up by the atoms' potentials in each slab's middle, and followed to the interface along any field there.", "check_against_measurements": {"summary": "The valence offsets were compared with published measurements on 103 pairs, whatever face was measured, and the conduction offsets on 40, many of them derived from measured gaps. They were 0.91 and 0.93 eV off (root mean square). Half of the valence offsets were within 0.38 eV, but 19 missed by over 1 eV, and the worst by 3.9 eV. Sorted afterwards, those with a face that is said to be made neutral by a partly filled plane, or with a warning of a field, did no better than predicting no change, and those with a gap of over 6 eV were about 1.2 eV off. The work and the dipole are unchecked. About a fifth of the library was added after this comparison: most of its magnets, ordered alloys and semimetals, every crystal of over 24 atoms, and those with Pr, Nd or a noble gas.", "properties": {"valence offset": {"bar": "missed, with a mean error in a change of 0.92 eV, against a bar of 0.35 and 1.76 for predicting no change", "least_change_taken_as_resolved": "0.95 eV"}, "conduction offset": {"bar": "missed, with a mean error in a change of 0.70 eV, against a bar of 0.35 and 1.42 for predicting no change", "least_change_taken_as_resolved": "0.95 eV"}}}, "known_limit": "Our DFT code often warns that a k-mesh, which is shifted off Γ, lacks the crystal's symmetry. For 107 bulk crystals with that warning, the HSE06 gaps were within 0.1 eV of VASP's. Its effect on the slabs is untested.", "warnings": ["Nothing tests how far the two crystals would react in time, or whether this interface could be grown. Other faces, endings or oxygen contents can give very different values."], "substrate": {"formula": "La4Ti3O12", "space_group": "R-3", "lattice_lengths_A": [5.55, 5.55, 26.082], "face": "(0001)", "cells_in_the_ending": 1, "outer_planes_before_relaxing": "La, O₃ at 0.3 Å, Ti at 1.1 Å, LaO₃ at 2.4 Å", "on_the_relaxed_bare_face": "each element's outermost atom lies at a depth of 0.0 Å for La, 0.0 Å for O and 0.8 Å for Ti", "hse06_gap_eV": 4.5, "r2scan_rvv10_gap_without_spin_orbit_coupling_eV": 3.38, "spin_orbit_coupling_included": true, "bare_ionisation_energy_eV": 6.14, "bare_electron_affinity_eV": 1.64}, "film": {"formula": "MoTe2", "space_group": "P6_3/mmc", "lattice_lengths_A": [3.546, 3.546, 14.239], "face": "(0001)", "cells_in_the_ending": 1, "outer_planes_before_relaxing": "Te, Mo at 1.8 Å", "on_the_relaxed_bare_face": "each element's outermost atom lies at a depth of 0.0 Å for Te and 1.8 Å for Mo", "note": "The lattice lengths are the unstrained crystal's, and the bare levels the strained film's.", "hse06_gap_eV": 1.21, "r2scan_rvv10_gap_without_spin_orbit_coupling_eV": 0.9, "spin_orbit_coupling_included": true, "bare_ionisation_energy_eV": 5.22, "bare_electron_affinity_eV": 4.01}, "fit": "7 cells of MoTe₂(0001) on 3 of La₄Ti₃O₁₂(0001), with [1-540] along [10-10], in 80.0 Å² and 255 atoms; the film is strained by +2.5% and +2.5% in the plane and −1.4% along its normal", "values": {"valence_offset_eV": 1.22, "conduction_offset_eV": -2.06, "work_of_separation_J_per_m2": 0.41, "shortest_distance_across_A": 3.39, "interface_dipole_eV": 0.3, "alignment": "straddling (type I), with the lower conduction edge in MoTe₂ and the higher valence edge in MoTe₂"}, "standard_errors": {}, "definitions": {"valence_offset_eV": "The film's valence edge less the substrate's.", "conduction_offset_eV": "The film's conduction edge less the substrate's.", "work_of_separation_J_per_m2": "The energy to part the interface into two relaxed slabs, with the film still strained.", "shortest_distance_across_A": "The shortest distance between an atom of the substrate and one of the film.", "interface_dipole_eV": "How far joining raises the film's levels against the substrate's, from where a common vacuum level puts them."}, "search": ["the learned potential PET-MAD, with D3's dispersion, relaxed 32 placings, and has a work of separation of 0.53 J/m² for this one", "La₄Ti₃O₁₂ ends, before relaxing and in one cell of its face, in La, O₃ at 0.3 Å, Ti at 1.1 Å, LaO₃ at 2.4 Å", "MoTe₂ ends, before relaxing and in one cell of its face, in Te, Mo at 1.8 Å"], "other_endings": [], "bonding": "shortest distance across 3.39 Å (Te–O, the film's atom first); contacts within 1.17 times their covalent radii and 0.7 Å of both atoms' shortest: Te–La 5.0 per nm² at 3.49–3.84 Å", "structure": {"cell_A": [[0.0, 9.612, 0.0], [-8.324, -4.806, 0.0], [0.0, 0.0, 64.8]], "symbols": "La O O O Ti La O O O Ti O O O La Ti O O O La La O O O Ti La O O O Ti O O O La Ti O O O La La O O O Ti La O O O Ti O O O La Ti O O O La La O O O Ti La O O O Ti O O O La Ti O O O La La O O O Ti La O O O Ti O O O La Ti O O O La La O O O Ti La O O O Ti O O O La Ti O O O La La O O O Ti La O O O Ti O O O La Ti O O O La La O O O Ti La O O O Ti O O O La Ti O O O La La O O O Ti La O O O Ti O O O La Ti O O O La Te Mo Te Te Mo Te Te Mo Te Te Mo Te Te Mo Te Te Mo Te Te Mo Te Te Mo Te Te Mo Te Te Mo Te Te Mo Te Te Mo Te Te Mo Te Te Mo Te Te Mo Te Te Mo Te Te Mo Te Te Mo Te Te Mo Te Te Mo Te Te Mo Te Te Mo Te Te Mo Te Te Mo Te Te Mo Te Te Mo Te Te Mo Te Te Mo Te", "substrate_atoms": 171, "positions_from_the_learned_potential_A": [[-5.55, 3.21, 6.65], [-1.62, 0.42, 6.68], [-4.38, 1.2, 6.68], [-2.33, 3.19, 6.68], [-2.78, 1.6, 7.46], [-2.78, 4.81, 8.58], [-4.02, 2.73, 8.79], [-6.73, 2.11, 8.8], [-5.91, 4.77, 8.79], [-5.55, 3.2, 9.93], [-7.09, 3.71, 10.98], [-4.33, 4.29, 10.97], [-5.21, 1.61, 10.98], [-2.77, 1.6, 11.08], [-2.77, 4.81, 12.26], [-1.24, 1.14, 13.08], [-3.95, 0.5, 13.08], [-3.14, 3.17, 13.08], [-5.55, 3.2, 13.38], [-2.77, 1.6, 15.08], [-7.09, 3.67, 15.38], [-4.38, 4.3, 15.38], [-5.18, 1.64, 15.38], [-5.55, 0.0, 16.2], [-5.55, 3.2, 17.38], [-1.23, 1.08, 17.5], [-4.0, 0.52, 17.5], [-3.1, 3.2, 17.5], [-2.77, 1.6, 18.58], [-4.32, 2.12, 19.66], [-1.55, 2.68, 19.66], [-2.45, 0.0, 19.66], [-5.55, 0.0, 19.77], [-5.55, 3.2, 20.96], [-6.79, 4.34, 21.77], [-3.95, 3.71, 21.77], [-5.92, 1.57, 21.77], [-2.77, 1.6, 22.08], [-8.32, 4.81, 23.77], [-4.31, 2.07, 24.08], [-1.6, 2.7, 24.08], [-2.41, 0.04, 24.08], [-5.55, 3.2, 24.89], [-2.78, 1.61, 26.07], [-6.78, 4.29, 26.17], [-3.99, 3.72, 26.17], [-5.89, 1.6, 26.17], [-5.55, -0.0, 27.23], [-1.53, 0.49, 28.35], [-4.37, 1.09, 28.36], [-2.42, 3.23, 28.35], [-5.55, 3.2, 28.57], [-2.77, 1.61, 29.68], [-3.93, 2.78, 30.48], [-6.73, 2.01, 30.47], [-6.02, 4.83, 30.47], [-0.01, 0.01, 30.56], [-0.0, 3.21, 6.65], [-4.39, 5.23, 6.68], [-7.15, -3.61, 6.68], [-5.1, -1.61, 6.68], [-5.55, -3.2, 7.46], [-5.55, 0.0, 8.58], [-6.79, -2.08, 8.79], [-1.19, 2.11, 8.8], [-0.36, 4.77, 8.79], [-8.32, -1.6, 9.93], [-1.54, 3.71, 10.98], [-7.1, -0.51, 10.97], [-7.99, -3.19, 10.98], [-5.55, 6.41, 11.08], [-5.55, -0.0, 12.26], [-4.01, 5.94, 13.08], [-6.72, 5.31, 13.08], [-5.92, -1.64, 13.08], [-8.32, -1.6, 13.38], [-5.55, 6.41, 15.08], [-1.54, 3.67, 15.38], [-7.15, -0.5, 15.38], [-7.96, -3.17, 15.38], [-8.32, 4.81, 16.2], [-0.0, 3.2, 17.38], [-4.0, 5.89, 17.5], [-6.78, 5.33, 17.5], [-5.87, -1.6, 17.5], [-5.55, 6.41, 18.58], [-7.1, -2.68, 19.66], [-4.32, -2.13, 19.66], [-5.23, 4.81, 19.66], [-8.32, 4.81, 19.77], [-0.0, 3.2, 20.96], [-1.24, 4.34, 21.77], [-6.72, -1.1, 21.77], [-0.37, 1.57, 21.77], [-5.55, 6.41, 22.08], [-2.77, 4.81, 23.77], [-7.09, -2.74, 24.08], [-4.38, -2.1, 24.08], [-5.18, 4.84, 24.08], [-8.32, -1.6, 24.89], [-5.55, 6.4, 26.07], [-1.23, 4.3, 26.17], [-6.78, -1.09, 26.18], [-0.34, 1.59, 26.16], [-0.0, 0.0, 27.23], [-4.32, 5.28, 28.34], [-7.13, -3.7, 28.32], [-5.17, -1.58, 28.32], [-8.32, -1.6, 28.55], [-5.55, 6.4, 29.66], [-6.69, -2.01, 30.43], [-1.17, 2.02, 30.47], [-0.44, 4.81, 30.45], [-2.76, 4.8, 30.59], [-2.77, -1.6, 6.65], [-7.17, 0.42, 6.68], [-1.6, 6.0, 6.68], [-7.87, 3.19, 6.68], [-0.0, 6.41, 7.46], [-0.0, 0.0, 8.58], [-1.24, 7.53, 8.79], [-3.96, 6.92, 8.8], [-3.13, -0.04, 8.79], [-2.77, 8.01, 9.93], [-4.32, -1.09, 10.98], [-1.56, -0.51, 10.97], [-2.44, 6.42, 10.98], [-8.32, 1.6, 11.08], [-0.0, 9.61, 12.26], [-6.79, 1.14, 13.08], [-1.17, 5.31, 13.08], [-0.37, 7.97, 13.08], [-2.77, 8.01, 13.38], [-8.32, 1.6, 15.08], [-4.31, -1.14, 15.38], [-1.6, -0.5, 15.38], [-2.41, 6.44, 15.38], [-2.77, 4.81, 16.2], [-2.77, 8.01, 17.38], [-6.78, 1.08, 17.5], [-1.23, 5.33, 17.5], [-0.32, 8.01, 17.5], [-8.32, 1.6, 18.58], [-1.55, 6.93, 19.66], [-7.1, 2.68, 19.66], [-8.0, 0.0, 19.66], [-2.77, 4.81, 19.77], [-2.77, 8.01, 20.96], [-4.01, -0.47, 21.77], [-1.17, 8.51, 21.77], [-3.14, 6.37, 21.77], [-8.32, 1.6, 22.08], [-5.55, -0.0, 23.77], [-1.54, 6.87, 24.08], [-7.15, 2.7, 24.08], [-7.96, 0.04, 24.08], [-2.77, 8.01, 24.89], [-8.32, 1.6, 26.07], [-4.01, -0.49, 26.15], [-1.22, 8.52, 26.18], [-3.11, 6.4, 26.17], [-2.78, 4.81, 27.24], [-7.08, 0.48, 28.35], [-1.59, 5.9, 28.34], [-7.97, 3.24, 28.36], [-2.76, 8.01, 28.57], [-8.32, 1.6, 29.68], [-1.16, 7.57, 30.47], [-3.95, 6.79, 30.46], [-3.2, 0.02, 30.48], [-5.54, 0.01, 30.54], [-7.54, -0.38, 58.15], [-1.2, 5.11, 56.39], [-7.54, -0.38, 54.62], [-1.2, 5.1, 51.25], [-7.55, -0.39, 49.48], [-1.2, 5.1, 47.71], [-7.55, -0.39, 44.23], [-1.2, 5.1, 42.46], [-7.55, -0.39, 40.7], [-1.21, 5.1, 37.31], [-7.56, -0.41, 35.54], [-1.22, 5.1, 33.8], [-5.16, 6.48, 58.15], [-7.15, -2.44, 56.39], [-5.16, 6.48, 54.62], [-7.15, -2.45, 51.25], [-5.17, 6.48, 49.48], [-7.15, -2.45, 47.71], [-5.17, 6.48, 44.23], [-7.15, -2.45, 42.46], [-5.17, 6.48, 40.7], [-7.15, -2.44, 37.31], [-5.17, 6.49, 35.54], [-7.16, -2.46, 33.76], [-0.41, 0.99, 58.15], [-2.39, 1.68, 56.39], [-0.41, 0.99, 54.62], [-2.39, 1.67, 51.25], [-0.41, 0.98, 49.48], [-2.39, 1.67, 47.71], [-0.41, 0.98, 44.23], [-2.39, 1.67, 42.46], [-0.41, 0.98, 40.7], [-2.39, 1.67, 37.33], [-0.42, 1.0, 35.56], [-2.4, 1.67, 33.77], [-2.79, 3.74, 58.15], [-4.77, 4.43, 56.39], [-2.79, 3.74, 54.62], [-4.77, 4.42, 51.25], [-2.79, 3.73, 49.48], [-4.77, 4.42, 47.71], [-2.79, 3.73, 44.23], [-4.77, 4.42, 42.46], [-2.79, 3.73, 40.7], [-4.78, 4.42, 37.32], [-2.8, 3.72, 35.56], [-4.76, 4.43, 33.77], [-6.35, 3.05, 58.15], [-0.01, 8.54, 56.39], [-6.35, 3.05, 54.62], [-0.02, 8.54, 51.25], [-6.36, 3.04, 49.48], [-0.02, 8.54, 47.71], [-6.36, 3.04, 44.23], [-0.02, 8.54, 42.46], [-6.36, 3.04, 40.7], [-0.01, 8.54, 37.31], [-6.34, 3.06, 35.54], [-0.02, 8.53, 33.82], [-1.6, 7.17, 58.15], [-3.58, -1.75, 56.39], [-1.6, 7.17, 54.62], [-3.58, -1.76, 51.25], [-1.6, 7.16, 49.48], [-3.58, -1.76, 47.71], [-1.6, 7.16, 44.23], [-3.58, -1.76, 42.46], [-1.6, 7.16, 40.7], [-3.59, -1.77, 37.32], [-1.63, 7.17, 35.55], [-3.59, -1.75, 33.76], [-3.98, 0.3, 58.15], [-5.96, 0.99, 56.39], [-3.97, 0.3, 54.62], [-5.96, 0.98, 51.25], [-3.98, 0.3, 49.48], [-5.96, 0.98, 47.71], [-3.98, 0.3, 44.23], [-5.96, 0.98, 42.46], [-3.98, 0.3, 40.7], [-5.96, 0.98, 37.3], [-3.96, 0.29, 35.56], [-5.95, 0.98, 33.82]], "relaxed_positions_A": [[-5.55, 3.21, 6.65], [-1.62, 0.42, 6.68], [-4.38, 1.2, 6.68], [-2.33, 3.19, 6.68], [-2.78, 1.6, 7.46], [-2.78, 4.81, 8.58], [-4.02, 2.73, 8.79], [-6.73, 2.11, 8.8], [-5.91, 4.77, 8.79], [-5.55, 3.2, 9.93], [-7.09, 3.71, 10.98], [-4.33, 4.29, 10.97], [-5.21, 1.61, 10.98], [-2.77, 1.6, 11.08], [-2.77, 4.81, 12.26], [-1.24, 1.14, 13.08], [-3.95, 0.5, 13.08], [-3.14, 3.17, 13.08], [-5.55, 3.2, 13.38], [-2.77, 1.6, 15.08], [-7.09, 3.67, 15.38], [-4.38, 4.3, 15.38], [-5.18, 1.64, 15.38], [-5.55, 0.0, 16.2], [-5.55, 3.2, 17.38], [-1.23, 1.08, 17.5], [-4.0, 0.52, 17.5], [-3.1, 3.2, 17.5], [-2.77, 1.6, 18.58], [-4.32, 2.12, 19.66], [-1.55, 2.68, 19.66], [-2.45, 0.0, 19.66], [-5.55, 0.0, 19.77], [-5.55, 3.2, 20.96], [-6.79, 4.34, 21.77], [-3.95, 3.71, 21.77], [-5.92, 1.57, 21.77], [-2.77, 1.6, 22.08], [-8.32, 4.81, 23.77], [-4.31, 2.07, 24.08], [-1.6, 2.7, 24.08], [-2.41, 0.04, 24.08], [-5.55, 3.2, 24.89], [-2.78, 1.61, 26.07], [-6.78, 4.29, 26.18], [-3.99, 3.73, 26.18], [-5.88, 1.6, 26.18], [-5.55, -0.0, 27.23], [-1.53, 0.49, 28.37], [-4.36, 1.08, 28.37], [-2.43, 3.23, 28.37], [-5.55, 3.2, 28.56], [-2.77, 1.61, 29.7], [-3.92, 2.78, 30.5], [-6.73, 2.02, 30.49], [-6.02, 4.83, 30.5], [-0.02, -0.0, 30.52], [0.0, 3.21, 6.65], [-4.39, 5.23, 6.68], [-7.15, -3.61, 6.68], [-5.1, -1.61, 6.68], [-5.55, -3.2, 7.46], [-5.55, 0.0, 8.58], [-6.79, -2.08, 8.79], [-1.19, 2.11, 8.8], [-0.36, 4.77, 8.79], [-8.32, -1.6, 9.93], [-1.54, 3.71, 10.98], [-7.1, -0.51, 10.97], [-7.99, -3.19, 10.98], [-5.55, 6.41, 11.08], [-5.55, 0.0, 12.26], [-4.01, 5.94, 13.08], [-6.72, 5.31, 13.08], [-5.92, -1.64, 13.08], [-8.32, -1.6, 13.38], [-5.55, 6.41, 15.08], [-1.54, 3.67, 15.38], [-7.15, -0.5, 15.38], [-7.96, -3.17, 15.38], [-8.32, 4.81, 16.2], [0.0, 3.2, 17.38], [-4.0, 5.89, 17.5], [-6.78, 5.33, 17.5], [-5.87, -1.6, 17.5], [-5.55, 6.41, 18.58], [-7.1, -2.68, 19.66], [-4.32, -2.13, 19.66], [-5.23, 4.81, 19.66], [-8.32, 4.81, 19.77], [0.0, 3.2, 20.96], [-1.24, 4.34, 21.77], [-6.72, -1.1, 21.77], [-0.37, 1.57, 21.77], [-5.55, 6.41, 22.08], [-2.77, 4.81, 23.77], [-7.09, -2.74, 24.08], [-4.38, -2.1, 24.08], [-5.18, 4.84, 24.08], [-8.32, -1.6, 24.89], [-5.55, 6.41, 26.08], [-1.23, 4.29, 26.18], [-6.77, -1.08, 26.19], [-0.33, 1.59, 26.18], [0.0, 0.0, 27.23], [-4.31, 5.29, 28.37], [-7.13, -3.72, 28.35], [-5.19, -1.58, 28.35], [-8.32, -1.6, 28.55], [-5.55, 6.4, 29.69], [-6.69, -2.01, 30.46], [-1.17, 2.02, 30.5], [-0.43, 4.81, 30.47], [-2.76, 4.8, 30.55], [-2.77, -1.6, 6.65], [-7.17, 0.42, 6.68], [-1.6, 6.0, 6.68], [-7.87, 3.19, 6.68], [-0.0, 6.41, 7.46], [-0.0, 0.0, 8.58], [-1.24, 7.53, 8.79], [-3.96, 6.92, 8.8], [-3.13, -0.04, 8.79], [-2.77, 8.01, 9.93], [-4.32, -1.09, 10.98], [-1.56, -0.51, 10.97], [-2.44, 6.42, 10.98], [-8.32, 1.6, 11.08], [0.0, 9.61, 12.26], [-6.79, 1.14, 13.08], [-1.17, 5.31, 13.08], [-0.37, 7.97, 13.08], [-2.77, 8.01, 13.38], [-8.32, 1.6, 15.08], [-4.31, -1.14, 15.38], [-1.6, -0.5, 15.38], [-2.41, 6.44, 15.38], [-2.77, 4.81, 16.2], [-2.77, 8.01, 17.38], [-6.78, 1.08, 17.5], [-1.23, 5.33, 17.5], [-0.32, 8.01, 17.5], [-8.32, 1.6, 18.58], [-1.55, 6.93, 19.66], [-7.1, 2.68, 19.66], [-8.0, 0.0, 19.66], [-2.77, 4.81, 19.77], [-2.77, 8.01, 20.96], [-4.01, -0.47, 21.77], [-1.17, 8.51, 21.77], [-3.14, 6.37, 21.77], [-8.32, 1.6, 22.08], [-5.55, 0.0, 23.77], [-1.54, 6.87, 24.08], [-7.15, 2.7, 24.08], [-7.96, 0.04, 24.08], [-2.77, 8.01, 24.89], [-8.32, 1.6, 26.08], [-4.01, -0.5, 26.17], [-1.22, 8.53, 26.19], [-3.1, 6.4, 26.19], [-2.78, 4.81, 27.24], [-7.08, 0.49, 28.36], [-1.58, 5.89, 28.36], [-7.98, 3.24, 28.37], [-2.77, 8.01, 28.56], [-8.32, 1.6, 29.7], [-1.16, 7.57, 30.5], [-3.95, 6.8, 30.49], [-3.2, 0.02, 30.5], [-5.54, 0.01, 30.51], [-7.55, -0.38, 58.27], [-1.21, 5.11, 56.5], [-7.55, -0.38, 54.73], [-1.21, 5.11, 51.36], [-7.56, -0.39, 49.59], [-1.21, 5.11, 47.82], [-7.56, -0.39, 44.35], [-1.21, 5.11, 42.58], [-7.56, -0.39, 40.81], [-1.22, 5.1, 37.33], [-7.57, -0.4, 35.56], [-1.23, 5.1, 33.82], [-5.17, 6.48, 58.27], [-7.16, -2.44, 56.5], [-5.17, 6.49, 54.73], [-7.16, -2.45, 51.36], [-5.18, 6.48, 49.59], [-7.16, -2.45, 47.82], [-5.18, 6.48, 44.35], [-7.16, -2.45, 42.58], [-5.18, 6.48, 40.81], [-7.16, -2.45, 37.34], [-5.18, 6.48, 35.57], [-7.17, -2.46, 33.79], [-0.42, 0.99, 58.27], [-2.4, 1.68, 56.5], [-0.42, 0.99, 54.73], [-2.4, 1.67, 51.36], [-0.42, 0.99, 49.59], [-2.4, 1.67, 47.82], [-0.42, 0.99, 44.35], [-2.4, 1.67, 42.58], [-0.42, 0.99, 40.81], [-2.4, 1.67, 37.35], [-0.43, 1.0, 35.58], [-2.41, 1.66, 33.81], [-2.8, 3.74, 58.27], [-4.78, 4.43, 56.5], [-2.79, 3.74, 54.73], [-4.78, 4.42, 51.36], [-2.8, 3.73, 49.59], [-4.78, 4.42, 47.82], [-2.8, 3.73, 44.35], [-4.78, 4.42, 42.58], [-2.8, 3.73, 40.81], [-4.79, 4.42, 37.34], [-2.81, 3.72, 35.58], [-4.77, 4.43, 33.79], [-6.36, 3.05, 58.27], [-0.02, 8.55, 56.5], [-6.36, 3.05, 54.73], [-0.02, 8.54, 51.36], [-6.37, 3.05, 49.59], [-0.02, 8.54, 47.82], [-6.37, 3.05, 44.35], [-0.02, 8.54, 42.58], [-6.37, 3.05, 40.81], [-0.02, 8.53, 37.33], [-6.35, 3.05, 35.56], [-0.03, 8.53, 33.84], [-1.61, 7.17, 58.27], [-3.59, -1.75, 56.5], [-1.61, 7.17, 54.73], [-3.59, -1.76, 51.36], [-1.61, 7.17, 49.59], [-3.59, -1.76, 47.82], [-1.61, 7.17, 44.35], [-3.59, -1.76, 42.58], [-1.61, 7.17, 40.81], [-3.6, -1.77, 37.35], [-1.63, 7.16, 35.57], [-3.6, -1.76, 33.79], [-3.98, 0.31, 58.27], [-5.97, 0.99, 56.5], [-3.98, 0.31, 54.73], [-5.97, 0.99, 51.36], [-3.99, 0.3, 49.59], [-5.97, 0.99, 47.82], [-3.99, 0.3, 44.35], [-5.97, 0.99, 42.58], [-3.99, 0.3, 40.81], [-5.97, 0.98, 37.33], [-3.97, 0.28, 35.59], [-5.96, 0.98, 33.84]], "largest_force_eV_per_A": 0.064}, "run_times": ["structure search with the learned potential PET-MAD and D3 (255 atoms): 366 s on 16 vCPUs (AMD EPYC).", "r²SCAN+rVV10 potentials and edges of a bulk crystal in our DFT code, 2 runs (6 to 19 atoms): 4 to 8 s each on 16 vCPUs (AMD EPYC).", "HSE06 band edges of a bulk crystal in our DFT code (19 atoms): 15 s on 60 vCPUs (AMD EPYC).", "HSE06 band edges of a bulk crystal in our DFT code (6 atoms): 31 s on 16 vCPUs (Intel Xeon).", "r²SCAN+rVV10 relaxation of a slab in our DFT code, 3 runs (84 to 255 atoms): 38 to 1,832 s each on 16 vCPUs (AMD EPYC, Intel Xeon).", "r²SCAN+rVV10 single point of a slab in our DFT code (255 atoms): 862 s on 60 vCPUs (Intel Xeon).", "r²SCAN+rVV10 single point of a slab in our DFT code, 2 runs (84 to 171 atoms): 115 to 317 s each on 16 vCPUs (AMD EPYC)."]}